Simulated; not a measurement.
{"property": "nucleation of a metal on a surface: a small cluster, flat against heaped", "metal": "Rh", "atoms": 3, "substrate": "bare rutile TiO₂(110)", "series": ["Rh clusters on bare rutile TiO₂(110), by the number of atoms", "Clusters of 3 atoms on bare rutile TiO₂(110), by the metal", "Clusters of 3 Rh atoms, by the substrate"], "slab": "The slab was cut from the bulk crystal, with 3 trilayers, of which the lowest is held. Its back has split water, which stands in for the crystal below. Its cell has 126 atoms. Binding on this face swings with the number of layers. The slab's highest filled level lies in its lower half, about 0.3 eV inside the upper half's gap.", "method": "Plane-wave PAW DFT, with a dipole correction, a 2×2 k-mesh and 0.03 eV of Gaussian smearing, from which the energies are extrapolated to none. r²SCAN+rVV10 (cutoff 570 eV) chose the structures. PBEsol (510 eV) and rev-vdW-DF2 (510 eV) relaxed those again wherever they give a value, with no wider search. All are on r²SCAN+rVV10's lattice. In the DFT code each final energy had a search for lower electronic states with collinear spins, which doesn't try every magnetic order. There is no spin–orbit, zero-point or thermal term, and no vibrations were calculated. The free atom is in each method's lowest state, which needn't be the real atom's.", "search": "The learned potentials PET-MAD-S v1.6.0 and PET-OMat-S v1.0.0 (with D3) and a third one relaxed 370 random, grown and altered starts, and any that split or came within 4.3 Å of its periodic image was dropped. r²SCAN+rVV10 at 450 eV on a 1×1 k-mesh shifted off Γ began to relax 17 of their low structures, and went on with 8, of which 3 had the full settings. A potential also chose some of the relaxations' steps, but every structure here ends on DFT's own forces (at most 0.06 eV/Å, or 0.08 in the other relaxed methods).", "definitions": "A cluster is heaped if an atom sits on top of others, or stands over 1.2 Å above one and clearly further from the slab, so an upright one counts. Any other is called flat, and can be tilted, puckered or even three-dimensional. Either may be a saddle. One under which a bond of the slab has parted counts apart, as reacted. Reactions, alloying and defects weren't searched for. But for their difference, the energies are of the lower of flat and heaped, and a positive binding is a gain.", "known_errors": "This method missed our own marks against measurements. In r²SCAN+rVV10, dimers' binding on metals had a median error of 47% (0.09 eV; always guessing the measured median gives 34%), too strong in 6 of 14, with the right sign in 10 of 11 changes over 0.1 eV. Lone atoms' binding, nearly all on metals, had a median error of 26% (0.53 eV; always guessing the measured median gives 15%), too strong in 21 of 26, with the right sign in 48 of 62 changes over 0.1 eV. Whether the flat cluster of six is the lower gave the observed wetting in 50 of 59 pairs, and wrongly said 'wets' in 9 and 'does not wet' in 0, while guessing that metals alone are wetted gets 50. No nitride, silica or passivated face was among these. A search of twice the effort from another seed, on 25 random pairs of this sort, ended over 0.1 eV lower for 8 of 129 structures and as much higher for 1 (by at most 1.2 eV, or 11% of that one's binding against free atoms). It found 6 forms that the first hadn't, and missed 3. With a denser mesh (and a metal one layer thicker) or a wider sheet, the binding per atom of 12 clusters of four against free atoms moved by at most 0.09 eV (2%). Heaped less flat moved by at most 0.11 eV (10% of its mean size), but for one case whose new search missed the lowest heap, by 2.0 eV.", "energies_eV": {"heaped less flat, for the whole cluster (positive if flat is lower)": {"r²SCAN+rVV10": 0.61, "PBEsol": 0.37, "rev-vdW-DF2": 0.46}, "binding per atom, against lone adatoms": {"r²SCAN+rVV10": 0.82, "PBEsol": 0.88, "rev-vdW-DF2": 0.84}, "binding of the last atom, against a lone adatom": {"r²SCAN+rVV10": 1.2, "PBEsol": 0.98, "rev-vdW-DF2": 1.11}, "energy per atom over the bulk metal": {"r²SCAN+rVV10": 2.32, "PBEsol": 2.6, "rev-vdW-DF2": 2.43}, "binding per atom, against free atoms": {"r²SCAN+rVV10": 3.47, "PBEsol": 4.07, "rev-vdW-DF2": 3.68}}, "agreement_on_the_sign": {"heaped less flat, for the whole cluster (positive if flat is lower)": "all 3 methods agree", "binding per atom, against lone adatoms": "all 3 methods agree"}, "structures_in_r²SCAN+rVV10": {"surface_cell_ang": [[10.97, 0.0], [3.31, 10.46]], "flat": {"shape": "planar", "raised_atoms": 0, "distances_between_neighbours_ang": [2.45, 2.54, 2.54], "each_atom's_nearest_in_the_slab_ang": ["O 2.11", "O 2.05", "O 2.05"], "heights_over_the_clean_slab's_highest_atom_but_H_ang": [0.66, 0.98, 0.99], "largest_move_of_a_slab_atom_but_H_ang": 0.48, "bader_charge_e": 0.59, "atoms'_Hirshfeld_moments_muB": [1.2, 0.8, 0.8], "moment_of_the_cell_muB": 3.0, "highest_filled_and_lowest_empty_level_on_the_mesh_from_the_vacuum_eV": [-5.49, -4.64], "binding_within_the_cluster_lifted_off_and_frozen_eV": 5.5, "binding_of_that_frozen_cluster_to_the_slab_eV": 4.9, "distance_to_its_periodic_image_ang": 8.8, "atoms_from_its_middle_ang": ["Rh -0.87 1.18 -0.22", "Rh 1.42 0.13 0.11", "Rh -0.55 -1.31 0.11"], "nearest_slab_atoms_ang": ["O 2.65 -1.17 -0.90", "O 0.31 -2.88 -0.90", "O -1.07 1.46 -2.29", "Ti -1.47 -0.49 -2.11", "Ti 0.91 1.25 -2.11", "O -0.99 3.77 -0.89", "O -3.29 2.08 -0.89", "O 2.88 1.22 -2.05", "O -2.03 -2.38 -2.05", "O 0.44 -0.61 -2.48", "Ti -2.26 3.08 -2.07", "Ti 1.59 -2.18 -2.12"]}, "heaped": {"shape": "planar", "raised_atoms": 1, "distances_between_neighbours_ang": [2.4, 2.4, 2.45], "each_atom's_nearest_in_the_slab_ang": ["Ti 4.03", "O 2.09, O 2.30", "O 2.08, O 2.30"], "heights_over_the_clean_slab's_highest_atom_but_H_ang": [2.64, 0.6, 0.6], "largest_move_of_a_slab_atom_but_H_ang": 0.37, "bader_charge_e": 0.45, "atoms'_Hirshfeld_moments_muB": [1.5, 0.7, 0.7], "moment_of_the_cell_muB": 3.0, "highest_filled_and_lowest_empty_level_on_the_mesh_from_the_vacuum_eV": [-5.28, -4.48], "binding_within_the_cluster_lifted_off_and_frozen_eV": 5.66, "binding_of_that_frozen_cluster_to_the_slab_eV": 4.14, "distance_to_its_periodic_image_ang": 9.7, "atoms_from_its_middle_ang": ["Rh -0.17 -0.13 1.36", "Rh 0.81 -0.92 -0.68", "Rh -0.64 1.05 -0.68"], "nearest_slab_atoms_ang": ["O -0.51 1.24 -2.75", "O 1.03 -0.86 -2.75", "O 0.92 -3.13 -1.30", "O -2.71 1.82 -1.30", "O 3.25 -1.51 -1.32", "O -0.46 3.56 -1.32", "Ti -0.99 -0.72 -2.55", "Ti 2.23 -2.48 -2.53", "Ti -1.69 2.88 -2.53", "Ti 1.45 1.06 -2.58", "O -2.91 -0.61 -2.44", "O -1.46 -2.59 -2.45"]}}, "lone_adatom": {"binding_against_the_free_atom_eV": {"r²SCAN+rVV10": 2.65, "PBEsol": 3.2, "rev-vdW-DF2": 2.84}, "in_r²SCAN+rVV10": {"each_atom's_nearest_in_the_slab_ang": ["O 2.12, O 2.14, Ti 2.29"], "heights_over_the_clean_slab's_highest_atom_but_H_ang": [0.61], "largest_move_of_a_slab_atom_but_H_ang": 0.24, "bader_charge_e": 0.39, "atoms'_Hirshfeld_moments_muB": [0.9], "moment_of_the_cell_muB": 1.0, "highest_filled_and_lowest_empty_level_on_the_mesh_from_the_vacuum_eV": [-5.93, -4.59]}}, "free_atom's_unpaired_electrons": {"r²SCAN+rVV10": 3.0, "PBEsol": 3.0, "rev-vdW-DF2": 3.0, "HSE06+D3(BJ)": 3.0}, "bulk_metal_cohesive_energy_eV": {"r²SCAN+rVV10": 5.79, "PBEsol": 6.67, "rev-vdW-DF2": 6.11}, "clean_slab_in_r²SCAN+rVV10": {"band_edges_from_the_vacuum_on_a_2x2_mesh_through_Gamma_eV": [-7.53, -5.3]}, "other_runs": "Those of the lone adatom, the clean slab and the other references are in this pair's record of two atoms, and each smaller cluster's in its own.", "run_times": ["relaxations with a learned potential, and not DFT, 4 runs (129 atoms): 2 to 28 s each on one shared H100.", "search for a cluster's structures on the learned potential PET-MAD-S v1.6.0 (129 atoms): 1,484 s on 8 vCPUs (AMD EPYC).", "search for a cluster's structures on the learned potential PET-OMat-S v1.0.0 (129 atoms): 825 s on 8 vCPUs (AMD EPYC).", "r²SCAN+rVV10 points of a first look at a cluster, in the DFT code, 11 runs (129 atoms): 183 to 622 s each on 8 vCPUs (AMD EPYC, Intel Xeon).", "r²SCAN+rVV10 points of a first look at a cluster (first steps chosen on PET-MAD-S v1.6.0, corrected to them), in the DFT code, 2 runs (129 atoms): 313 to 452 s each on 8 vCPUs (AMD EPYC, Intel Xeon).", "r²SCAN+rVV10 points of a first look at a cluster (first steps chosen on PET-OMat-S v1.0.0, corrected to them), in the DFT code, 4 runs (129 atoms): 264 to 497 s each on 8 vCPUs (AMD EPYC, Intel Xeon).", "r²SCAN+rVV10 points that relax a cluster (first steps chosen on PET-MAD-S v1.6.0, corrected to them), in the DFT code (129 atoms): 420 s on 8 vCPUs (Intel Xeon).", "r²SCAN+rVV10 points that relax a cluster, in the DFT code, 4 runs (129 atoms): 64 to 676 s each on 8 vCPUs (AMD EPYC).", "r²SCAN+rVV10 points that relax a cluster (first steps chosen on PET-OMat-S v1.0.0, corrected to them), in the DFT code, 3 runs (129 atoms): 435 to 1,796 s each on 8 vCPUs (AMD EPYC, Intel Xeon).", "r²SCAN+rVV10 points that relax a cluster, with the search for lower states, in the DFT code, 2 runs (129 atoms): 818 to 3,277 s each on 16 vCPUs (AMD EPYC, Intel Xeon).", "r²SCAN+rVV10 points that relax a cluster, with the search for lower states (first steps chosen on PET-OMat-S v1.0.0, corrected to them), in the DFT code (129 atoms): 3,112 s on 16 vCPUs (Intel Xeon).", "PBEsol points that relax a cluster, with the search for lower states, in the DFT code, 2 runs (129 atoms): 398 to 539 s each on 16 vCPUs (AMD EPYC).", "rev-vdW-DF2 points that relax a cluster, with the search for lower states, in the DFT code, 2 runs (129 atoms): 389 to 739 s each on 16 vCPUs (AMD EPYC).", "r²SCAN+rVV10 single points of a cluster lifted off its slab, with the search for lower states, in the DFT code, 2 runs (3 atoms): 285 to 424 s each on 8 vCPUs (AMD EPYC, Intel Xeon)."]}